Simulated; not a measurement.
{"title": "N dissolved in TiB₂, between its sites and at its vacancies", "series": ["Light impurities in TiB₂, at B vacancies", "Light impurities in TiB₂, at Ti vacancies", "Light impurities in TiB₂, between the sites", "N in conducting borides, oxides and phosphides, at vacancies", "N in conducting borides, oxides and phosphides, between the sites"], "method": "Plane-wave PAW DFT in VASP 6.6.1, in a neutral periodic cell of the ideal crystal, of fixed size, with no spin–orbit coupling. The supercells have no spin, though PBEsol tested the guest's main structures for a moment. The learned potentials PET-OMat-S 1.0 and PET-MAD-S 1.6 proposed structures and shaped the optimiser's steps, and give none of the values. r²SCAN relaxed them with quicker settings: a coarse 2×2×2 k-mesh, a smearing of 0.2 eV, a cutoff of 400 eV, and softer PAW datasets, some with fewer semicore shells. Those also gave the guest's force constants, by central differences with the host held still. Its final energies are single points at 500 eV, with the recommended or harder datasets, on a 5×5×5 mesh in the coarse mesh's density (Harris's energy), extrapolated from a smearing of 0.1 eV to none. For those each structure was given any symmetry that it had within 0.1 Å, and stretched to those datasets' lattice, which was relaxed at 800 eV. r²SCAN+rVV10, PBEsol and RPBE gave single points at those structures on the coarse mesh, stretched to each one's own lattice (for r²SCAN+rVV10 only to first order, by the pressure), and take r²SCAN's correction for the mesh and its force constants. Each relaxed its own gases and elements.", "search": "Each potential relaxed the guest from starts all over the crystal and within 2.8 Å of each vacancy, and shook the lowest forms. Forms with a neighbour of another element in the vacancy, and the guest at that neighbour's site, were also sought. r²SCAN screened the unlike low ones by single points, and relaxed the likeliest. A lower form can be missed, and the guest meets no other defect or guest. Twenty random cases were searched again, harder and from another seed but with the same potentials. They gave no lower interstitial, and one trap that was 0.04 eV lower. ", "definitions": "A solution energy is that of putting one guest atom in the crystal, in the lowest form found, and is positive where that costs energy. It's static unless it has the zero-point energies, of the guest and the gas alone. At a vacancy the guest may take the empty site or lie beside it, and the removed atom joins its own pure element (α-rhombohedral B; hexagonal close-packed Ti), so those energies are lower in a crystal that is poor in that element, and the sites are not for one equilibrium. A binding energy is that gained when an interstitial guest meets a vacancy that is already there. A solubility is the guests per host atom in equilibrium with 1 bar of each named gas, for an ideal gas and guests that don't meet. Above about −2 it only says how far the guest's activity must fall for the solution to be dilute, and any compound that the guest forms with the host would cap it. Values at a temperature count the guest's own harmonic vibrations and its equivalent places, but not the host's vibrations, expansion, melting or changes of phase, which can be worth a decade or two. A relaxation volume is the defect's swelling of the crystal at a fixed shape: the rise in the cell's pressure times its volume, over the bulk modulus for an even scaling of the perfect crystal. A free crystal's can differ much where the crystal is anisotropic or its atoms shift under pressure, and a small one even in sign. The strain energy is roughly what the even swelling would release, and hasn't been taken off.", "known_errors": "We found no sound measurement for this sort of guest and host, so these values are unchecked. In tests, a still finer mesh moved solution and binding energies by up to 0.07 eV (6%) in eight cases, harder datasets at 600 eV by up to 0.04 eV (1%) in six, and a self-consistent density moved five solution energies by up to 0.03 eV (1%). Seventeen metals' vacancies were within 3% of a second program's. The fine mesh's own correction can be 0.6 eV (20 to 60%), so the other methods, which borrow it, aren't wholly independent. The cell's size wasn't tested. Relaxation volumes come from the coarse mesh, and were up to 12% off for five interstitials, and probably about 20% for copper's vacancy, though one doubtful test gave 50%.", "host": {"name": "TiB₂", "structure": "AlB₂ type", "space_group": "P6/mmm (191)", "r²SCAN lattice constants, Å": [3.027, 3.027, 3.228], "r²SCAN bulk modulus, under a uniform stretch with no relaxation, GPa": 262, "supercell": "192 sites, about 12 Å or more from their images", "formation energy, eV per atom": {"r²SCAN": -1.12, "r²SCAN+rVV10": -1.13, "PBEsol": -1.12, "RPBE": -1.03}, "r²SCAN mean Bader charges, e": {"Ti": 1.51, "B": -0.75}}, "forms": {"as an interstitial": {"solution energy, eV": {"from N₂ gas": {"static": {"r²SCAN": 4.65, "r²SCAN+rVV10": 4.57, "PBEsol": 4.32, "RPBE": 4.89}, "with zero-point energies": {"r²SCAN": 4.7, "r²SCAN+rVV10": 4.63, "PBEsol": 4.38, "RPBE": 4.94}}, "from NH₃, leaving H₂": {"static": {"r²SCAN": 5.64, "r²SCAN+rVV10": 5.57, "PBEsol": 5.55, "RPBE": 5.7}, "with zero-point energies": {"r²SCAN": 5.25, "r²SCAN+rVV10": 5.18, "PBEsol": 5.17, "RPBE": 5.33}}}, "agreement": "r²SCAN, r²SCAN+rVV10, PBEsol and RPBE put the static solution energy from N₂ gas from 4.32 to 4.89 eV, a spread of 12% of r²SCAN's value.", "log₁₀ of the solubility in this form": {"under N₂": {"100 °C": {"r²SCAN": -67.6, "r²SCAN+rVV10": -66.5, "PBEsol": -63.6, "RPBE": -70.7}, "400 °C": {"r²SCAN": -39.3, "r²SCAN+rVV10": -38.7, "PBEsol": -37.3, "RPBE": -41.0}, "800 °C": {"r²SCAN": -26.1, "r²SCAN+rVV10": -25.7, "PBEsol": -24.9, "RPBE": -27.2}}, "under NH₃ and H₂": {"100 °C": {"r²SCAN": -70.8, "r²SCAN+rVV10": -69.9, "PBEsol": -70.2, "RPBE": -71.8}, "400 °C": {"r²SCAN": -38.6, "r²SCAN+rVV10": -38.0, "PBEsol": -38.4, "RPBE": -39.1}, "800 °C": {"r²SCAN": -23.4, "r²SCAN+rVV10": -23.0, "PBEsol": -23.3, "RPBE": -23.7}}}, "r²SCAN's lowest form": {"form": "The guest lies 0.87 Å from the nearest site, which is one of B. Sites with no atom of their own within 0.7 Å: B (0.9 Å from the guest), B (0.9 Å from the guest). An atom of B (1.3 Å from the guest) lies off the sites, or shares one. An atom of B (1.3 Å from the guest) lies off the sites, or shares one.", "guest's nearest atoms' distances, Å": {"B": [1.34, 1.34]}, "guest's Bader charge, e": -2.25, "guest's Bader volume, Å³": 9.3, "quanta of the guest's vibrations, meV": [35, 48, 172], "relaxation volume, Å³": 11.8, "strain energy of the fixed cell, eV": 0.07, "atoms around the guest (x y z from it, Å)": "B 1.16 -0.67 0.00; B -1.16 0.67 0.00; Ti -0.74 -1.28 -1.57; Ti 0.74 1.28 -1.57; Ti -0.74 -1.28 1.57; Ti 0.74 1.28 1.57; B -2.43 -0.41 0.00; B 2.43 0.41 0.00; B -0.86 2.31 0.00; B 0.86 -2.31 0.00; B 2.27 2.16 0.00; B 0.74 3.05 0.00; B -0.74 -3.05 0.00; B -2.27 -2.16 0.00; Ti 2.36 -1.36 -1.66; Ti -2.36 1.36 -1.66; Ti 2.36 -1.36 1.66; Ti -2.36 1.36 1.66; B 0.76 -0.44 3.21; B -0.76 0.44 3.21; B 0.76 -0.44 -3.21; B -0.76 0.44 -3.21"}, "other low forms": [{"static energy over that form, eV": {"r²SCAN": 0.1, "r²SCAN+rVV10": 0.06, "PBEsol": -0.12, "RPBE": 0.03}, "in r²SCAN": {"form": "The guest lies 1.61 Å from the nearest site, which is one of B.", "guest's nearest atoms' distances, Å": {"B": [1.54, 1.54], "Ti": [1.92, 1.92, 1.92]}, "guest's Bader charge, e": -1.92, "guest's Bader volume, Å³": 8.4, "quanta of the guest's vibrations, meV": [85, 85, 92], "relaxation volume, Å³": 9.3, "strain energy of the fixed cell, eV": 0.04, "atoms around the guest (x y z from it, Å)": "B 0.00 0.00 -1.54; B 0.00 0.00 1.54; Ti -1.66 -0.96 0.00; Ti 1.66 -0.96 0.00; Ti 0.00 1.92 0.00; B -1.58 0.91 -1.70; B 1.58 0.91 -1.70; B 0.00 -1.82 -1.70; B -1.58 0.91 1.70; B 1.58 0.91 1.70; B 0.00 -1.82 1.70; B 3.05 0.00 -1.63; B -3.05 0.00 -1.63; B -1.52 2.64 -1.63; B 1.52 2.64 -1.63; B 1.52 -2.64 -1.63; B -1.52 -2.64 -1.63; B 3.05 0.00 1.63; B -3.05 0.00 1.63; B -1.52 2.64 1.63; B 1.52 2.64 1.63; B 1.52 -2.64 1.63"}}, {"static energy over that form, eV": {"r²SCAN": 0.11, "r²SCAN+rVV10": 0.08, "PBEsol": 0.09, "RPBE": 0.07}, "in r²SCAN": {"form": "The guest lies 1.1 Å from the nearest site, which is one of B.", "guest's nearest atoms' distances, Å": {"B": [1.42, 1.58]}, "guest's Bader charge, e": -2.1, "guest's Bader volume, Å³": 9.1, "quanta of the guest's vibrations, meV": [68, 102, 108], "relaxation volume, Å³": 10.1, "strain energy of the fixed cell, eV": 0.05, "atoms around the guest (x y z from it, Å)": "B 0.00 0.59 1.30; B 0.00 -1.26 0.96; Ti -1.68 -0.47 -0.71; Ti 1.68 -0.47 -0.71; Ti 0.00 2.11 -0.57; B -1.59 1.39 1.15; B 1.59 1.39 1.15; B 0.00 0.43 -2.38; B 0.00 -1.32 -2.31; B 1.52 -2.15 0.99; B -1.52 -2.15 0.99; B -1.52 1.31 -2.25; B 1.52 1.31 -2.25; Ti -1.55 -0.41 2.67; Ti 1.55 -0.41 2.67; Ti 0.00 -3.07 -0.64; B 3.04 0.46 1.02; B -3.04 0.46 1.02; B 3.04 -1.29 1.00; B -3.04 -1.29 1.00; Ti 0.00 2.25 2.66; B 1.52 -2.18 -2.26"}}]}, "at the B vacancy": {"lone vacancy's formation energy, eV": {"r²SCAN": 3.24, "r²SCAN+rVV10": 3.29, "PBEsol": 3.38, "RPBE": 3.1}, "solution energy, with the making of the vacancy, eV": {"from N₂ gas": {"static": {"r²SCAN": 3.01, "r²SCAN+rVV10": 2.88, "PBEsol": 2.54, "RPBE": 3.26}, "with zero-point energies": {"r²SCAN": 3.02, "r²SCAN+rVV10": 2.88, "PBEsol": 2.55, "RPBE": 3.27}}, "from NH₃, leaving H₂": {"static": {"r²SCAN": 4.01, "r²SCAN+rVV10": 3.87, "PBEsol": 3.77, "RPBE": 4.08}, "with zero-point energies": {"r²SCAN": 3.57, "r²SCAN+rVV10": 3.44, "PBEsol": 3.34, "RPBE": 3.66}}}, "binding energy, eV": {"static": {"r²SCAN": 4.88, "r²SCAN+rVV10": 4.99, "PBEsol": 5.16, "RPBE": 4.73}, "with zero-point energies": {"r²SCAN": 4.93, "r²SCAN+rVV10": 5.04, "PBEsol": 5.21, "RPBE": 4.77}}, "agreement": "r²SCAN, r²SCAN+rVV10, PBEsol and RPBE put the static binding energy from 4.73 to 5.16 eV, a spread of 9% of r²SCAN's value.", "log₁₀ of the vacancies per host atom that would trap half of the guests": {"100 °C": {"r²SCAN": -66.5, "r²SCAN+rVV10": -67.9, "PBEsol": -70.7, "RPBE": -64.3}, "400 °C": {"r²SCAN": -36.8, "r²SCAN+rVV10": -37.6, "PBEsol": -39.4, "RPBE": -35.6}, "800 °C": {"r²SCAN": -23.0, "r²SCAN+rVV10": -23.5, "PBEsol": -24.7, "RPBE": -22.2}}, "in r²SCAN": {"form": "The guest is on a site of B, 0.0 Å from its centre.", "guest's nearest atoms' distances, Å": {"B": [1.71, 1.71, 1.71]}, "guest's Bader charge, e": -1.98, "guest's Bader volume, Å³": 10.7, "quanta of the guest's vibrations, meV": [48, 56, 56], "relaxation volume, Å³": -2.2, "strain energy of the fixed cell, eV": 0.0, "atoms around the guest (x y z from it, Å)": "B -1.48 0.86 0.00; B 1.48 0.86 0.00; B 0.00 -1.71 0.00; Ti -1.52 -0.88 -1.64; Ti 1.52 -0.88 -1.64; Ti 0.00 1.75 -1.64; Ti -1.52 -0.88 1.64; Ti 1.52 -0.88 1.64; Ti 0.00 1.75 1.64; B 3.00 -0.01 0.00; B -3.00 -0.01 0.00; B -1.49 2.61 0.00; B 1.49 2.61 0.00; B 1.51 -2.60 0.00; B -1.51 -2.60 0.00; B 0.00 0.00 3.24; B 0.00 0.00 -3.24; B 0.00 3.50 0.00; B 3.03 -1.75 0.00; B -3.03 -1.75 0.00"}}, "at the Ti vacancy": {"lone vacancy's formation energy, eV": {"r²SCAN": 5.18, "r²SCAN+rVV10": 5.31, "PBEsol": 5.62, "RPBE": 4.94}, "solution energy, with the making of the vacancy, eV": {"from N₂ gas": {"static": {"r²SCAN": 7.99, "r²SCAN+rVV10": 7.97, "PBEsol": 7.88, "RPBE": 7.91}, "with zero-point energies": {"r²SCAN": 8.0, "r²SCAN+rVV10": 7.99, "PBEsol": 7.9, "RPBE": 7.93}}, "from NH₃, leaving H₂": {"static": {"r²SCAN": 8.98, "r²SCAN+rVV10": 8.97, "PBEsol": 9.11, "RPBE": 8.73}, "with zero-point energies": {"r²SCAN": 8.55, "r²SCAN+rVV10": 8.54, "PBEsol": 8.69, "RPBE": 8.31}}}, "binding energy, eV": {"static": {"r²SCAN": 1.84, "r²SCAN+rVV10": 1.92, "PBEsol": 2.06, "RPBE": 1.92}, "with zero-point energies": {"r²SCAN": 1.87, "r²SCAN+rVV10": 1.95, "PBEsol": 2.1, "RPBE": 1.96}}, "agreement": "r²SCAN, r²SCAN+rVV10, PBEsol and RPBE put the static binding energy from 1.84 to 2.06 eV, a spread of 12% of r²SCAN's value.", "log₁₀ of the vacancies per host atom that would trap half of the guests": {"100 °C": {"r²SCAN": -26.0, "r²SCAN+rVV10": -27.0, "PBEsol": -29.5, "RPBE": -27.1}, "400 °C": {"r²SCAN": -14.7, "r²SCAN+rVV10": -15.2, "PBEsol": -16.8, "RPBE": -15.2}, "800 °C": {"r²SCAN": -9.4, "r²SCAN+rVV10": -9.7, "PBEsol": -10.8, "RPBE": -9.8}}, "in r²SCAN": {"form": "The guest lies 1.25 Å from the nearest site, which is one of Ti. Site with no atom of its own within 0.7 Å: Ti (1.3 Å from the guest).", "guest's nearest atoms' distances, Å": {"B": [1.52, 1.52]}, "guest's Bader charge, e": -1.75, "guest's Bader volume, Å³": 10.4, "quanta of the guest's vibrations, meV": [38, 51, 97], "relaxation volume, Å³": 2.2, "strain energy of the fixed cell, eV": 0.0, "atoms around the guest (x y z from it, Å)": "B -0.35 -0.20 1.47; B -0.35 -0.20 -1.47; Ti -1.99 0.63 0.00; Ti -0.45 -2.04 0.00; B -0.43 1.58 1.69; B 1.15 -1.16 1.69; B -0.43 1.58 -1.69; B 1.15 -1.16 -1.69; B -1.96 -1.13 1.64; B -1.96 -1.13 -1.64; B 1.08 2.37 1.60; B 2.59 -0.25 1.60; B 1.08 2.37 -1.60; B 2.59 -0.25 -1.60; Ti -0.43 3.27 0.00; Ti 2.62 -2.01 0.00; B 2.58 1.49 1.59; B 2.58 1.49 -1.59; Ti 1.09 0.63 3.21; Ti 1.09 0.63 -3.21; B -1.94 2.38 1.62; B 1.09 -2.87 1.62"}}}, "run_times": ["a perfect crystal, relaxed in r²SCAN in VASP, 4 runs (2 to 12 atoms): 85 to 417 s each on 32 vCPUs (AMD EPYC, Intel Xeon).", "a perfect crystal, relaxed in PBEsol in VASP, 3 runs (2 to 12 atoms): 95 to 209 s each on 32 vCPUs (AMD EPYC, Intel Xeon).", "a perfect crystal, relaxed in RPBE in VASP, 3 runs (2 to 12 atoms): 65 to 324 s each on 32 vCPUs (AMD EPYC, Intel Xeon).", "a perfect crystal, relaxed in r²SCAN+rVV10 in VASP, 3 runs (2 to 12 atoms): 88 to 400 s each on 32 vCPUs (AMD EPYC, Intel Xeon).", "a reference gas, relaxed in r²SCAN in VASP, with its vibrations, 3 runs (2 to 4 atoms): 197 to 542 s each on 16 vCPUs (AMD EPYC).", "a reference gas, relaxed in PBEsol in VASP, with its vibrations, 3 runs (2 to 4 atoms): 131 to 211 s each on 16 vCPUs (AMD EPYC).", "a reference gas, relaxed in RPBE in VASP, with its vibrations, 3 runs (2 to 4 atoms): 90 to 210 s each on 16 vCPUs (AMD EPYC).", "a reference gas, relaxed in r²SCAN+rVV10 in VASP, with its vibrations, 3 runs (2 to 4 atoms): 550 to 1,448 s each on 16 vCPUs (AMD EPYC).", "single points in r²SCAN and r²SCAN+rVV10 in VASP, with Bader charges by critic2, and r²SCAN's levels on the fine mesh, 11 runs (191 to 193 atoms): 3,736 to 9,168 s each on 32 vCPUs (AMD EPYC, Intel Xeon).", "a PBEsol single point in VASP, on the coarse mesh, 11 runs (191 to 193 atoms): 916 to 1,228 s each on 16 vCPUs (AMD EPYC, Intel Xeon).", "a RPBE single point in VASP, on the coarse mesh, 11 runs (191 to 193 atoms): 818 to 1,925 s each on 16 vCPUs (AMD EPYC, Intel Xeon).", "a search for forms and paths with the learned potential PET-OMat-S 1.0, which only proposes structures (193 atoms): 4,289 s on 8 vCPUs (AMD EPYC).", "a search for forms and paths with the learned potential PET-MAD-S 1.6, which only proposes structures (193 atoms): 9,660 s on 8 vCPUs (AMD EPYC).", "the choice of the next runs, with any further paths from the learned potential PET-OMat-S 1.0, 14 runs: 2 to 376 s each on 4 vCPUs (AMD EPYC, Intel Xeon).", "a r²SCAN single point in VASP, to screen a proposed structure, 54 runs (192 to 193 atoms): 675 to 2,698 s each on 16 vCPUs (AMD EPYC, Intel Xeon).", "a r²SCAN relaxation in VASP, with the guest's force constants, 9 runs (192 to 193 atoms): 1,973 to 6,261 s each on 32 vCPUs (AMD EPYC, Intel Xeon).", "a r²SCAN search for a saddle in VASP, with the guest's force constants and a descent to its ends, 5 runs (193 atoms): 3,505 to 9,772 s each on 32 vCPUs (AMD EPYC, Intel Xeon).", "a r²SCAN search for a saddle in VASP, from an elastic band, with the guest's force constants and a descent to its ends (193 atoms): 12,390 s on 32 vCPUs (AMD EPYC).", "PBEsol single points in VASP, with and without spin, 4 runs (192 to 193 atoms): 1,866 to 3,108 s each on 16 vCPUs (AMD EPYC, Intel Xeon).", "a search for single sites' forms with the learned potential PET-MAD-S 1.6, which only proposes structures, 2 runs (191 atoms): 894 to 1,036 s each on 4 vCPUs (AMD EPYC).", "a search for single sites' forms with the learned potential PET-OMat-S 1.0, which only proposes structures, 2 runs (191 atoms): 666 to 718 s each on 4 vCPUs (AMD EPYC).", "a r²SCAN relaxation in VASP, 2 runs (191 atoms): 921 to 1,035 s each on 32 vCPUs (AMD EPYC, Intel Xeon).", "a search for the guest's forms at a vacancy with the learned potential PET-OMat-S 1.0, which only proposes structures, 4 runs (192 atoms): 223 to 368 s each on 8 vCPUs (AMD EPYC, Intel Xeon).", "a search for the guest's forms at a vacancy with the learned potential PET-MAD-S 1.6, which only proposes structures, 2 runs (192 atoms): 305 to 373 s each on 8 vCPUs (AMD EPYC, Intel Xeon)."]}